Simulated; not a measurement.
{"material": "P-4m2 HgCdTe₂(001) [zincblende (100)] on P4/nmm CaHI(001)", "family": "junctions of semiconductors and insulators", "design": {"substrate": "CaHI", "film": "HgCdTe2", "fit": 1}, "method": "One abrupt interface between two stoichiometric slabs in vacuum, at 0 K, with the film strained to the substrate. Indices are on the axes of each space group's standard setting. Each crystal was relaxed beforehand in r²SCAN+rVV10 in VASP. The learned potential PET-MAD ranked its faces and endings, and with D3 chose the arrangement, and but for magnetic metals and some other magnets set the film's thinning and inner displacements and each slab's far face, which DFT holds as they are. r²SCAN+rVV10 in our DFT code (PAW, 480 eV, dipole correction) relaxed up to 6 Å on each side of the interface, and the same atoms of each slab alone, for up to three pairs of endings. The values are those of the pair with the highest work of separation less the cost of its two cuts, which is the potential's less what the bare slabs gain in DFT. Band edges are those of the unstrained bulk crystals in HSE06, plus any spin–orbit shift from r²SCAN in VASP, lined up by the atoms' potentials in each slab's middle, and followed to the interface along any field there.", "check_against_measurements": {"summary": "The valence offsets were compared with published measurements on 103 pairs, whatever face was measured, and the conduction offsets on 40, many of them derived from measured gaps. They were 0.91 and 0.93 eV off (root mean square). Half of the valence offsets were within 0.38 eV, but 19 missed by over 1 eV, and the worst by 3.9 eV. Sorted afterwards, those with a face that is said to be made neutral by a partly filled plane, or with a warning of a field, did no better than predicting no change, and those with a gap of over 6 eV were about 1.2 eV off. The work and the dipole are unchecked. About a fifth of the library was added after this comparison: most of its magnets, ordered alloys and semimetals, every crystal of over 24 atoms, and those with Pr, Nd or a noble gas.", "properties": {"valence offset": {"bar": "missed, with a mean error in a change of 0.92 eV, against a bar of 0.35 and 1.76 for predicting no change", "least_change_taken_as_resolved": "0.95 eV"}, "conduction offset": {"bar": "missed, with a mean error in a change of 0.70 eV, against a bar of 0.35 and 1.42 for predicting no change", "least_change_taken_as_resolved": "0.95 eV"}}}, "warnings": ["Spin–orbit coupling may close or invert HgCdTe₂'s gap, which these edges don't allow for, so they may be out by a few tenths of an eV.", "Under this face, HgCdTe₂'s ordered cell has planes with unlike shares of Hg and Cd, where a random alloy's are alike. So its bare levels and the values belong to this ordering and ending, and needn't be the alloy's.", "HgCdTe₂ is a small ordered cell, which stands for a crystal whose mixed atoms are usually disordered. Its gap and band edges may differ from a random one's by a few tenths of an eV.", "Nothing tests how far the two crystals would react in time, or whether this interface could be grown. Other faces, endings or oxygen contents can give very different values."], "caution": "Some of these results are doubtful; see the notes after them.", "substrate": {"formula": "CaHI", "space_group": "P4/nmm", "lattice_lengths_A": [4.012, 4.012, 8.758], "face": "(001)", "cells_in_the_ending": 1, "outer_planes_before_relaxing": "I, Ca at 1.6 Å, H₂ at 2.8 Å", "on_the_relaxed_bare_face": "each element's outermost atom lies at a depth of 0.0 Å for I, 1.6 Å for Ca and 2.8 Å for H", "hse06_gap_eV": 3.91, "r2scan_rvv10_gap_without_spin_orbit_coupling_eV": 3.6, "spin_orbit_coupling_included": true, "bare_ionisation_energy_eV": 6.61, "bare_electron_affinity_eV": 2.69}, "film": {"formula": "HgCdTe2", "space_group": "P-4m2", "lattice_lengths_A": [4.609, 4.609, 6.555], "face": "(001)", "cells_in_the_ending": 2, "outer_planes_before_relaxing": "Hg, Te₂ at 1.6 Å", "on_the_relaxed_bare_face": "each element's outermost atom lies at a depth of 0.0 Å for Hg, 0.1 Å for Te and 1.9 Å for Cd", "note": "The lattice lengths are the unstrained crystal's, and the bare levels the strained film's.", "hse06_gap_eV": 0.43, "r2scan_rvv10_gap_without_spin_orbit_coupling_eV": 0.29, "spin_orbit_coupling_included": true, "bare_ionisation_energy_eV": 4.98, "bare_electron_affinity_eV": 4.55}, "fit": "4 cells of HgCdTe₂(001) on 5 of CaHI(001), with [010] along [120], in 80.5 Å² and 154 atoms; the film is strained by −2.7% and −2.7% in the plane and +3.9% along its normal", "values": {"valence_offset_eV": 1.71, "conduction_offset_eV": -1.77, "work_of_separation_J_per_m2": 0.19, "shortest_distance_across_A": 3.75, "interface_dipole_eV": 0.09, "alignment": "straddling (type I), with the lower conduction edge in HgCdTe₂ and the higher valence edge in HgCdTe₂"}, "standard_errors": {}, "definitions": {"valence_offset_eV": "The film's valence edge less the substrate's.", "conduction_offset_eV": "The film's conduction edge less the substrate's.", "work_of_separation_J_per_m2": "The energy to part the interface into two relaxed slabs, with the film still strained.", "shortest_distance_across_A": "The shortest distance between an atom of the substrate and one of the film.", "interface_dipole_eV": "How far joining raises the film's levels against the substrate's, from where a common vacuum level puts them."}, "search": ["the learned potential PET-MAD, with D3's dispersion, relaxed 32 placings, and has a work of separation of 0.18 J/m² for this one", "CaHI ends, before relaxing and in one cell of its face, in I, Ca at 1.6 Å, H₂ at 2.8 Å", "HgCdTe₂(001) is made neutral by a partly filled outer plane, and ends, before relaxing and in 2 cells of its face, in Hg, Te₂ at 1.6 Å", "HgCdTe₂'s indices are on its ordered cell's axes, and its (001) is the (100) face of its parent zincblende"], "other_endings": [], "bonding": "shortest distance across 3.75 Å (Hg–I, the film's atom first); contacts within 1.17 times their covalent radii and 0.7 Å of both atoms' shortest: none", "structure": {"cell_A": [[4.012, 8.023, 0.0], [-8.023, 4.012, 0.0], [0.0, 0.0, 64.0]], "symbols": "I Ca H H Ca I I Ca H H Ca I I Ca H H Ca I I Ca H H Ca I I Ca H H Ca I I Ca H H Ca I I Ca H H Ca I I Ca H H Ca I I Ca H H Ca I I Ca H H Ca I I Ca H H Ca I I Ca H H Ca I I Ca H H Ca I I Ca H H Ca I I Ca H H Ca I Hg Te Te Cd Cd Te Te Hg Hg Te Te Cd Cd Te Te Hg Hg Te Te Cd Cd Te Te Hg Hg Te Te Cd Cd Te Te Hg Hg Te Te Cd Cd Te Te Hg Hg Te Te Cd Cd Te Te Hg Hg Te Te Cd Cd Te Te Hg Hg Te Te Cd Cd Te Te Hg", "substrate_atoms": 90, "positions_from_the_learned_potential_A": [[-2.0, 4.01, 6.54], [-4.01, 6.02, 8.13], [-4.01, 4.01, 9.35], [-2.01, 6.02, 9.35], [-2.01, 4.01, 10.56], [-4.01, 6.02, 12.13], [-2.01, 4.01, 15.31], [-4.01, 6.02, 16.89], [-4.01, 4.01, 18.1], [-2.01, 6.02, 18.1], [-2.01, 4.01, 19.32], [-4.01, 6.02, 20.89], [-2.01, 4.01, 24.07], [-4.01, 6.02, 25.63], [-4.01, 4.01, 26.84], [-2.01, 6.02, 26.84], [-2.01, 4.0, 28.05], [-3.99, 6.02, 29.63], [-2.0, 8.02, 6.54], [-4.01, 10.03, 8.13], [-4.01, 8.02, 9.35], [-2.01, 10.03, 9.35], [-2.01, 8.02, 10.56], [-4.01, 10.03, 12.13], [-2.01, 8.02, 15.31], [-4.01, 10.03, 16.89], [-4.01, 8.02, 18.1], [-2.01, 10.03, 18.1], [-2.01, 8.02, 19.32], [-4.01, 10.03, 20.89], [-2.01, 8.02, 24.07], [-4.01, 10.03, 25.64], [-4.01, 8.02, 26.84], [-2.01, 10.03, 26.84], [-2.01, 8.03, 28.05], [-4.03, 10.05, 29.6], [-6.01, 4.01, 6.54], [0.0, 2.0, 8.13], [-8.02, 4.01, 9.35], [-6.02, 6.02, 9.35], [-6.02, 4.01, 10.56], [-0.0, 2.01, 12.13], [-6.02, 4.01, 15.31], [-0.0, 2.01, 16.89], [0.0, 0.0, 18.1], [-6.02, 6.02, 18.1], [-6.02, 4.01, 19.32], [-0.0, 2.01, 20.89], [-6.02, 4.01, 24.07], [-0.0, 2.0, 25.63], [-0.0, 0.01, 26.84], [-6.02, 6.02, 26.84], [-6.01, 4.01, 28.05], [0.01, 2.0, 29.64], [-6.01, 8.02, 6.54], [0.0, 6.02, 8.13], [0.0, 4.01, 9.35], [2.0, 6.02, 9.35], [2.01, 4.01, 10.56], [-0.0, 6.02, 12.13], [2.01, 4.01, 15.31], [-0.0, 6.02, 16.89], [-0.0, 4.01, 18.1], [2.01, 6.02, 18.1], [2.01, 4.01, 19.32], [-0.0, 6.02, 20.89], [2.01, 4.01, 24.07], [-0.0, 6.02, 25.64], [-0.0, 4.0, 26.84], [2.0, 6.02, 26.84], [-6.02, 8.01, 28.04], [-0.0, 5.99, 29.6], [2.01, 8.02, 6.54], [0.0, 10.03, 8.13], [0.0, 8.02, 9.35], [-2.01, 2.01, 9.35], [2.01, 8.02, 10.56], [-4.01, 2.01, 12.13], [2.01, 8.02, 15.31], [-4.01, 2.01, 16.89], [-0.0, 8.02, 18.1], [-2.01, 2.01, 18.1], [2.01, 8.02, 19.32], [-4.01, 2.01, 20.89], [2.01, 8.02, 24.07], [-0.0, 10.03, 25.63], [-0.0, 8.03, 26.85], [-2.02, 2.01, 26.85], [2.0, 8.03, 28.05], [-0.01, 10.02, 29.67], [1.37, 9.11, 57.46], [-0.98, 10.29, 57.33], [3.73, 7.94, 57.34], [2.38, 6.11, 55.58], [-1.63, 8.11, 55.58], [-3.65, 9.1, 53.89], [-5.64, 5.11, 53.88], [1.38, 9.11, 52.17], [-2.64, 11.12, 52.17], [-0.63, 10.11, 50.46], [3.38, 8.11, 50.46], [2.38, 6.1, 48.77], [-1.63, 8.11, 48.77], [-3.64, 9.11, 47.07], [-5.64, 5.1, 47.07], [1.38, 9.11, 45.36], [-2.64, 11.12, 45.36], [-0.63, 10.11, 43.65], [3.38, 8.11, 43.65], [2.38, 6.1, 41.96], [-1.63, 8.11, 41.96], [-3.64, 9.11, 40.26], [-5.64, 5.1, 40.26], [1.38, 9.11, 38.55], [-2.64, 11.12, 38.55], [-0.63, 10.15, 36.85], [3.39, 8.11, 36.85], [2.38, 6.08, 35.18], [-1.61, 8.11, 35.19], [-3.82, 8.7, 33.46], [-5.53, 5.4, 33.37], [-2.66, 11.05, 33.23], [-4.65, 7.1, 57.46], [1.03, 4.27, 57.33], [-2.29, 5.93, 57.34], [-3.64, 4.11, 55.58], [0.37, 2.1, 55.58], [-1.64, 3.08, 53.89], [0.38, 7.12, 53.88], [-4.64, 7.11, 52.17], [-0.63, 5.1, 52.17], [1.38, 4.1, 50.46], [-2.64, 6.1, 50.46], [-3.64, 4.1, 48.77], [0.37, 2.09, 48.77], [-1.63, 3.09, 47.07], [0.37, 7.11, 47.07], [-4.64, 7.11, 45.36], [-0.63, 5.1, 45.36], [1.38, 4.1, 43.65], [-2.64, 6.1, 43.65], [-3.64, 4.1, 41.96], [0.37, 2.09, 41.96], [-1.63, 3.09, 40.26], [0.37, 7.11, 40.26], [-4.64, 7.11, 38.55], [-0.63, 5.1, 38.55], [1.34, 4.07, 36.85], [-2.63, 6.08, 36.85], [-3.65, 4.12, 35.12], [0.33, 2.09, 35.12], [-1.81, 2.84, 33.34], [0.6, 7.51, 33.45], [-0.6, 5.18, 33.21]], "relaxed_positions_A": [[-2.0, 4.01, 6.54], [-4.01, 6.02, 8.13], [-4.01, 4.01, 9.35], [-2.01, 6.02, 9.35], [-2.01, 4.01, 10.56], [-4.01, 6.02, 12.13], [-2.01, 4.01, 15.31], [-4.01, 6.02, 16.89], [-4.01, 4.01, 18.1], [-2.01, 6.02, 18.1], [-2.01, 4.01, 19.32], [-4.01, 6.02, 20.89], [-2.01, 4.01, 24.07], [-4.01, 6.02, 25.64], [-4.01, 4.01, 26.85], [-2.0, 6.02, 26.84], [-2.01, 4.0, 28.06], [-3.98, 6.03, 29.63], [-2.0, 8.02, 6.54], [-4.01, 10.03, 8.13], [-4.01, 8.02, 9.35], [-2.01, 10.03, 9.35], [-2.01, 8.02, 10.56], [-4.01, 10.03, 12.13], [-2.01, 8.02, 15.31], [-4.01, 10.03, 16.89], [-4.01, 8.02, 18.1], [-2.01, 10.03, 18.1], [-2.01, 8.02, 19.32], [-4.01, 10.03, 20.89], [-2.01, 8.02, 24.07], [-4.01, 10.03, 25.64], [-4.01, 8.03, 26.84], [-2.0, 10.03, 26.85], [-2.01, 8.03, 28.05], [-4.03, 10.05, 29.6], [-6.01, 4.01, 6.54], [0.0, 2.0, 8.13], [-8.02, 4.01, 9.35], [-6.02, 6.02, 9.35], [-6.02, 4.01, 10.56], [0.0, 2.01, 12.13], [-6.02, 4.01, 15.31], [0.0, 2.01, 16.89], [0.0, 0.0, 18.1], [-6.02, 6.02, 18.1], [-6.02, 4.01, 19.32], [0.0, 2.01, 20.89], [-6.02, 4.01, 24.07], [-0.0, 2.0, 25.64], [-0.0, 0.01, 26.84], [-6.01, 6.02, 26.84], [-6.01, 4.02, 28.05], [0.01, 2.0, 29.64], [-6.01, 8.02, 6.54], [0.0, 6.02, 8.13], [0.0, 4.01, 9.35], [2.0, 6.02, 9.35], [2.01, 4.01, 10.56], [0.0, 6.02, 12.13], [2.01, 4.01, 15.31], [0.0, 6.02, 16.89], [0.0, 4.01, 18.1], [2.01, 6.02, 18.1], [2.01, 4.01, 19.32], [0.0, 6.02, 20.89], [2.01, 4.01, 24.07], [-0.0, 6.02, 25.64], [-0.0, 4.0, 26.84], [2.0, 6.02, 26.85], [-6.02, 8.01, 28.04], [-0.0, 5.99, 29.6], [2.01, 8.02, 6.54], [0.0, 10.03, 8.13], [0.0, 8.02, 9.35], [-2.01, 2.01, 9.35], [2.01, 8.02, 10.56], [-4.01, 2.01, 12.13], [2.01, 8.02, 15.31], [-4.01, 2.01, 16.89], [0.0, 8.02, 18.1], [-2.01, 2.01, 18.1], [2.01, 8.02, 19.32], [-4.01, 2.01, 20.89], [2.01, 8.02, 24.07], [-0.0, 10.03, 25.63], [-0.0, 8.03, 26.85], [-2.01, 2.01, 26.85], [2.0, 8.03, 28.06], [-0.02, 10.03, 29.68], [1.37, 9.11, 57.45], [-0.98, 10.29, 57.32], [3.72, 7.94, 57.33], [2.38, 6.11, 55.57], [-1.64, 8.11, 55.57], [-3.65, 9.1, 53.88], [-5.64, 5.11, 53.87], [1.37, 9.11, 52.16], [-2.64, 11.12, 52.16], [-0.63, 10.11, 50.45], [3.38, 8.11, 50.45], [2.38, 6.1, 48.76], [-1.64, 8.11, 48.76], [-3.64, 9.11, 47.06], [-5.65, 5.1, 47.06], [1.37, 9.11, 45.35], [-2.64, 11.12, 45.35], [-0.63, 10.11, 43.64], [3.38, 8.11, 43.64], [2.38, 6.1, 41.95], [-1.64, 8.11, 41.95], [-3.64, 9.11, 40.25], [-5.65, 5.1, 40.25], [1.37, 9.11, 38.54], [-2.64, 11.12, 38.54], [-0.64, 10.14, 36.85], [3.39, 8.1, 36.85], [2.39, 6.08, 35.17], [-1.61, 8.11, 35.18], [-3.82, 8.67, 33.45], [-5.53, 5.41, 33.38], [-2.66, 11.05, 33.21], [-4.65, 7.1, 57.45], [1.02, 4.27, 57.32], [-2.29, 5.94, 57.33], [-3.64, 4.11, 55.57], [0.37, 2.1, 55.57], [-1.65, 3.08, 53.88], [0.37, 7.12, 53.87], [-4.64, 7.11, 52.16], [-0.63, 5.1, 52.16], [1.37, 4.1, 50.45], [-2.64, 6.1, 50.45], [-3.64, 4.1, 48.76], [0.37, 2.09, 48.76], [-1.64, 3.09, 47.06], [0.37, 7.11, 47.06], [-4.64, 7.11, 45.35], [-0.63, 5.1, 45.35], [1.37, 4.1, 43.64], [-2.64, 6.1, 43.64], [-3.64, 4.1, 41.95], [0.37, 2.09, 41.95], [-1.64, 3.09, 40.25], [0.37, 7.11, 40.25], [-4.64, 7.11, 38.54], [-0.63, 5.1, 38.54], [1.34, 4.08, 36.85], [-2.63, 6.08, 36.85], [-3.66, 4.12, 35.12], [0.33, 2.09, 35.12], [-1.82, 2.8, 33.36], [0.6, 7.52, 33.45], [-0.61, 5.16, 33.22]], "largest_force_eV_per_A": 0.035}, "notes_on_the_results": {"warnings": ["HgCdTe₂'s bare levels, and so the dipole, are those of its partly filled plane, and may be far from a real surface's. So may the line-up, where the crystals hardly bond.", "The joined cell has rearranged, moving an atom of Hg in HgCdTe₂ by 1.5 Å, and another search could end elsewhere.", "Alone, the slab of HgCdTe₂ has rearranged, moving an atom of Hg by 1.5 Å, much as in the joined cell. Its bare levels are that slab's, and the work is measured against it."]}, "run_times": ["structure search with the learned potential PET-MAD and D3 (154 atoms): 285 s on 16 vCPUs (Intel Xeon).", "r²SCAN+rVV10 potentials and edges of a bulk crystal in our DFT code, 2 runs (4 to 6 atoms): 4 s each on 16 vCPUs (AMD EPYC).", "HSE06 band edges of a bulk crystal in our DFT code, 2 runs (4 to 6 atoms): 8 to 10 s each on 16 vCPUs (AMD EPYC).", "r²SCAN+rVV10 relaxation of a slab in our DFT code, 3 runs (64 to 154 atoms): 62 to 392 s each on 16 vCPUs (AMD EPYC, Intel Xeon).", "r²SCAN+rVV10 single point of a slab in our DFT code (154 atoms): 399 s on 60 vCPUs (Intel Xeon).", "r²SCAN+rVV10 single point of a slab in our DFT code, 2 runs (64 to 90 atoms): 122 to 229 s each on 16 vCPUs (AMD EPYC, Intel Xeon)."]}